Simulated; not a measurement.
{"formula": "Cs2RaNb2O7", "space_group": "C2/m", "property": "band gap", "method": {"name": "HSE06, without phonons or spin–orbit coupling, but for the values that name the coupling", "program": "dft", "known_error": "In our tests on 25 oxides of early transition metals to which it gave 2 to 4 eV, HSE06 missed the measured gap, mostly an edge of absorption, by 0.4 eV on average, and was usually too wide."}, "notes": ["The change that spin–orbit coupling makes to the gap is from HSE06 made self-consistent with it.", "Coordinates of k are in the reciprocal axes of the conventional cell.", "The remaining notes are on the crystal's structure and ground state.", "Nearly all the compounds of Ra from which the hull is built are copies of like elements' compounds, so a missing competing phase is likelier than usual."], "values": {"band_gap_eV": 3.66, "gap_type": "indirect", "valence_top_at": "zone-boundary point k = (0, 1, 0)", "conduction_bottom_at": "Γ", "least_direct_gap_eV": 4.01, "least_direct_gap_at": "zone-boundary point k = (0, 0, 0.5)", "band_gap_with_spin_orbit_eV": 3.62, "least_direct_gap_with_spin_orbit_eV": 3.84}, "structure": {"cell": {"a": 5.858, "b": 5.838, "c": 12.284, "beta": 103.51}, "sites": [["Cs", "4i", 0.1933, 0, 0.3816], ["Ra", "2a", 0, 0, 0], ["Nb", "4i", 0.3872, 0, 0.8186], ["O", "2b", 0, 0.5, 0], ["O", "4i", 0.3417, 0, 0.6661], ["O", "8j", 0.1746, 0.2461, 0.8295]], "relaxed_in": "r²SCAN", "starting_structure": "a guess, made by putting other elements into another crystal's structure, with its cell estimated from like compounds, by learned potentials and a fit to DFT's volumes"}, "ground_state": {"method": "r²SCAN", "program": "dft", "energy_above_hull_meV_per_atom": 6, "band_gap_eV": 2.68, "band_gap_with_spin_orbit_eV": 2.64, "magnetic_order": "none"}, "run_times": {"this_property": ["HSE06 single point with band energies, 2 runs (12 atoms): 15 s (30 k-points, bands at 1 k-point) and 21 s (48 k-points, bands at 3 k-points) on 16 vCPUs (Intel Xeon).", "HSE06+SOC single point with band energies (12 atoms, 30 k-points, bands at 1 k-point): 6.1 min on 32 vCPUs (Intel Xeon).", "Together these used 3.4 vCPU-hours."]}}